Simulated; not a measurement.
{"material": "Pnma La₂TiO₅(001) on F-43m ZnTe(110)", "family": "junctions of semiconductors and insulators", "design": {"substrate": "ZnTe", "film": "La2TiO5", "fit": 1}, "method": "One abrupt interface between two stoichiometric slabs in vacuum, at 0 K, with the film strained to the substrate. Indices are on the axes of each space group's standard setting. Each crystal was relaxed beforehand in r²SCAN+rVV10 in VASP. The learned potential PET-MAD ranked its faces and endings, and with D3 chose the arrangement, and but for magnetic metals and some other magnets set the film's thinning and inner displacements and each slab's far face, which DFT holds as they are. r²SCAN+rVV10 in our DFT code (PAW, 480 eV, dipole correction) relaxed up to 6 Å on each side of the interface, and the same atoms of each slab alone, for up to three pairs of endings. The values are those of the pair with the highest work of separation less the cost of its two cuts, which is the potential's less what the bare slabs gain in DFT. Band edges are those of the unstrained bulk crystals in HSE06, plus any spin–orbit shift from r²SCAN in VASP, lined up by the atoms' potentials in each slab's middle, and followed to the interface along any field there.", "check_against_measurements": {"summary": "The valence offsets were compared with published measurements on 103 pairs, whatever face was measured, and the conduction offsets on 40, many of them derived from measured gaps. They were 0.91 and 0.93 eV off (root mean square). Half of the valence offsets were within 0.38 eV, but 19 missed by over 1 eV, and the worst by 3.9 eV. Sorted afterwards, those with a face that is said to be made neutral by a partly filled plane, or with a warning of a field, did no better than predicting no change, and those with a gap of over 6 eV were about 1.2 eV off. The work and the dipole are unchecked. About a fifth of the library was added after this comparison: most of its magnets, ordered alloys and semimetals, every crystal of over 24 atoms, and those with Pr, Nd or a noble gas.", "properties": {"valence offset": {"bar": "missed, with a mean error in a change of 0.92 eV, against a bar of 0.35 and 1.76 for predicting no change", "least_change_taken_as_resolved": "0.95 eV"}, "conduction offset": {"bar": "missed, with a mean error in a change of 0.70 eV, against a bar of 0.35 and 1.42 for predicting no change", "least_change_taken_as_resolved": "0.95 eV"}}}, "known_limit": "Our DFT code often warns that a k-mesh, which is shifted off Γ, lacks the crystal's symmetry. For 107 bulk crystals with that warning, the HSE06 gaps were within 0.1 eV of VASP's. Its effect on the slabs is untested.", "warnings": ["Only those faces of La₂TiO₅ that have small cells were tried, so it may have one of lower energy.", "Nothing tests how far the two crystals would react in time, or whether this interface could be grown. Other faces, endings or oxygen contents can give very different values."], "caution": "Some of these results are doubtful; see the notes after them.", "substrate": {"formula": "ZnTe", "space_group": "F-43m", "lattice_lengths_A": [6.085, 6.085, 6.085], "face": "(110)", "cells_in_the_ending": 1, "outer_planes_before_relaxing": "ZnTe, ZnTe at 2.2 Å", "on_the_relaxed_bare_face": "each element's outermost atom lies at a depth of 0.0 Å for Te and 0.7 Å for Zn", "hse06_gap_eV": 2.03, "r2scan_rvv10_gap_without_spin_orbit_coupling_eV": 1.83, "spin_orbit_coupling_included": true, "bare_ionisation_energy_eV": 5.37, "bare_electron_affinity_eV": 3.34}, "film": {"formula": "La2TiO5", "space_group": "Pnma", "lattice_lengths_A": [10.996, 3.919, 11.378], "face": "(001)", "cells_in_the_ending": 1, "outer_planes_before_relaxing": "O, La at 0.3 Å, TiO₂ at 1.0 Å, O at 1.5 Å", "on_the_relaxed_bare_face": "each element's outermost atom lies at a depth of 0.0 Å for O, 0.1 Å for La and 0.9 Å for Ti", "note": "The lattice lengths are the unstrained crystal's, and the bare levels the strained film's.", "hse06_gap_eV": 5.09, "r2scan_rvv10_gap_without_spin_orbit_coupling_eV": 3.82, "spin_orbit_coupling_included": true, "bare_ionisation_energy_eV": 6.07, "bare_electron_affinity_eV": 0.98}, "fit": "2 cells of La₂TiO₅(001) on 3 of ZnTe(110), with [010] along [1-1-2], in 78.6 Å² and 182 atoms; the film is strained by −4.1% and −4.9% in the plane and +6.0% along its normal", "values": {"valence_offset_eV": -2.11, "conduction_offset_eV": 0.95, "work_of_separation_J_per_m2": 0.47, "shortest_distance_across_A": 1.89, "interface_dipole_eV": -1.41, "alignment": "straddling (type I), with the lower conduction edge in ZnTe and the higher valence edge in ZnTe"}, "standard_errors": {}, "definitions": {"valence_offset_eV": "The film's valence edge less the substrate's.", "conduction_offset_eV": "The film's conduction edge less the substrate's.", "work_of_separation_J_per_m2": "The energy to part the interface into two relaxed slabs, with the film still strained.", "shortest_distance_across_A": "The shortest distance between an atom of the substrate and one of the film.", "interface_dipole_eV": "How far joining raises the film's levels against the substrate's, from where a common vacuum level puts them."}, "search": ["the learned potential PET-MAD, with D3's dispersion, relaxed 96 placings of 3 pairs of endings, and has a work of separation of 0.55 J/m² for this one", "ZnTe ends, before relaxing and in one cell of its face, in ZnTe, ZnTe at 2.2 Å", "La₂TiO₅ ends, before relaxing and in one cell of its face, in O, La at 0.3 Å, TiO₂ at 1.0 Å, O at 1.5 Å"], "other_endings": ["in the same DFT with La₂TiO₅ ending in O, La at 0.5 Å, O at 0.8 Å, TiO at 2.6 Å (the cut goes through a plane of TiO₂, and leaves it partly filled, with O), which ranks 0.09 J/m² behind: valence offset −1.62 eV, conduction offset +1.44 eV, dipole −1.94 eV and work of separation 0.52 J/m², with a bare ionisation energy of 5.05 eV for La₂TiO₅ and O–Zn nearest across (its joined cell's furthest atom, of O, moved 3.36 Å; less sure, for a rearranged joined cell, a rearranged bare slab and a slab that may have changed form)", "in the same DFT with La₂TiO₅ ending in La, O at 0.3 Å, TiO₂ at 2.0 Å, O at 2.6 Å, which ranks 0.37 J/m² behind: valence offset −1.60 eV, conduction offset +1.46 eV, dipole −1.93 eV and work of separation 0.35 J/m², with a bare ionisation energy of 5.05 eV for La₂TiO₅ and O–Zn nearest across (its joined cell's furthest atom, of O, moved 2.17 Å; less sure, for a rearranged joined cell, a rearranged bare slab, the start of a reaction or of mixing and a slab that may have changed form)"], "bonding": "shortest distance across 1.89 Å (O–Zn, the film's atom first); contacts within 1.17 times their covalent radii and 0.7 Å of both atoms' shortest: O–Zn 1.3 per nm² at 1.89 Å, La–Te 3.8 per nm² at 3.34–3.68 Å, Ti–Te 1.3 per nm² at 3.47 Å", "structure": {"cell_A": [[4.303, 6.085, 0.0], [-8.606, 6.085, 0.0], [0.0, 0.0, 56.0]], "symbols": "Zn Te Zn Te Zn Te Zn Te Zn Te Zn Te Zn Te Zn Te Zn Te Zn Te Zn Te Zn Te Zn Te Zn Te Zn Te Zn Te Zn Te Zn Te Zn Te Zn Te Zn Te Zn Te Zn Te Zn Te Zn Te Zn Te Zn Te O La O O Ti O La O O La O Ti O O La O O La O O Ti O La O O La O Ti O O La O O La O O Ti O La O O La O Ti O O La O O La O O Ti O La O O La O Ti O O La O O La O O Ti O La O O La O Ti O O La O O La O O Ti O La O O La O Ti O O La O O La O O Ti O La O O La O Ti O O La O O La O O Ti O La O O La O Ti O O La O", "substrate_atoms": 54, "positions_from_the_learned_potential_A": [[-4.31, 5.62, 7.37], [-2.15, 10.49, 6.64], [-2.15, 9.14, 8.9], [-4.31, 7.61, 9.01], [-4.3, 12.16, 11.15], [-2.15, 10.63, 11.11], [-2.15, 9.13, 13.28], [-4.3, 7.61, 13.28], [-4.3, 6.09, 15.43], [-2.15, 10.65, 15.43], [-2.15, 9.13, 17.58], [-4.3, 7.61, 17.58], [-4.28, 6.05, 19.7], [-2.17, 10.66, 19.75], [-2.2, 9.18, 21.93], [-4.31, 7.58, 21.86], [-4.36, 5.63, 23.55], [-2.09, 10.36, 24.27], [-4.31, 11.7, 7.37], [2.15, 4.4, 6.64], [2.15, 3.06, 8.9], [-0.0, 1.53, 9.01], [0.0, 6.07, 11.15], [2.15, 4.55, 11.11], [-6.45, 9.13, 13.28], [-0.0, 1.52, 13.28], [0.0, 0.0, 15.43], [2.15, 4.56, 15.43], [2.15, 3.04, 17.58], [-0.0, 1.52, 17.58], [-0.0, 0.04, 19.76], [2.17, 4.58, 19.67], [-6.48, 9.09, 21.74], [0.05, 1.45, 22.02], [-8.28, 6.08, 24.29], [2.18, 4.63, 23.77], [-0.01, 5.62, 7.37], [-2.15, 4.4, 6.64], [-2.15, 3.06, 8.9], [-0.0, 7.61, 9.01], [-4.3, 6.07, 11.15], [-2.15, 4.55, 11.11], [-2.15, 3.04, 13.28], [0.0, 7.61, 13.28], [-0.0, 6.09, 15.43], [-2.15, 4.56, 15.43], [-2.15, 3.04, 17.58], [-0.0, 7.61, 17.58], [0.01, 6.08, 19.69], [-2.12, 4.54, 19.77], [-2.07, 3.03, 21.97], [-0.01, 7.74, 21.75], [-0.05, 5.76, 23.34], [-2.12, 4.51, 24.21], [-3.23, 5.53, 49.36], [-1.05, 6.26, 49.24], [-0.99, 3.94, 48.52], [-6.98, 8.19, 48.89], [-5.65, 9.53, 48.42], [-4.3, 8.57, 47.92], [-4.19, 6.21, 47.31], [-1.9, 6.87, 47.12], [2.25, 3.94, 46.84], [-0.1, 3.32, 46.6], [0.12, 5.44, 45.52], [-1.31, 6.45, 45.32], [-2.85, 5.26, 45.34], [-5.23, 6.94, 45.16], [-5.31, 9.28, 44.63], [0.98, 2.55, 44.34], [-1.68, 6.71, 43.51], [-4.01, 6.08, 43.23], [-4.08, 8.41, 42.69], [2.21, 3.96, 42.49], [0.67, 2.77, 42.47], [-0.68, 3.78, 42.02], [-0.71, 6.04, 41.25], [-2.97, 5.34, 41.14], [1.34, 2.3, 40.7], [-5.01, 9.09, 40.58], [-4.98, 6.82, 39.81], [-3.63, 5.81, 39.37], [-2.09, 7.0, 39.34], [0.23, 5.37, 39.15], [0.29, 3.04, 38.61], [-5.98, 9.76, 38.32], [-3.38, 5.63, 37.48], [-1.05, 6.26, 37.2], [-0.98, 3.93, 36.65], [1.34, 2.3, 36.46], [-5.73, 9.58, 36.44], [-4.38, 8.57, 35.99], [-4.35, 6.3, 35.23], [-2.09, 7.0, 35.11], [2.21, 3.96, 34.67], [-0.05, 3.26, 34.55], [-0.08, 5.53, 33.79], [-1.43, 6.54, 33.34], [-2.96, 5.34, 33.32], [-5.29, 6.97, 33.12], [-5.35, 9.31, 32.58], [0.92, 2.59, 32.29], [-1.72, 6.74, 31.48], [-4.04, 6.11, 31.19], [-4.13, 8.45, 30.7], [1.99, 4.11, 30.43], [0.53, 2.8, 30.47], [-0.95, 3.75, 30.3], [-0.58, 5.92, 29.37], [-2.95, 5.52, 28.97], [1.12, 2.35, 28.69], [-5.19, 9.16, 28.52], [-5.08, 6.81, 27.76], [-3.65, 5.9, 27.35], [-2.43, 7.27, 26.79], [0.15, 5.35, 27.34], [0.26, 3.11, 26.49], [2.45, 3.79, 26.69], [-1.08, 8.57, 49.36], [-3.2, 3.22, 49.24], [1.16, 6.98, 48.52], [-4.83, 11.23, 48.89], [-7.8, 6.48, 48.42], [-6.45, 5.52, 47.92], [-2.04, 9.25, 47.31], [-4.06, 3.83, 47.12], [0.1, 0.9, 46.84], [2.06, 6.36, 46.6], [-2.03, 2.4, 45.52], [-3.47, 3.41, 45.32], [-0.7, 8.3, 45.34], [-3.08, 9.99, 45.16], [-7.46, 6.24, 44.63], [3.13, 5.59, 44.34], [-3.83, 3.67, 43.51], [-1.86, 9.13, 43.23], [-6.23, 5.37, 42.69], [0.06, 0.92, 42.49], [2.83, 5.81, 42.47], [1.48, 6.82, 42.02], [-2.86, 3.0, 41.25], [-0.82, 8.39, 41.14], [3.49, 5.34, 40.7], [-7.16, 6.04, 40.58], [-2.83, 9.86, 39.81], [-1.48, 8.85, 39.37], [-4.24, 3.96, 39.34], [-1.92, 2.33, 39.15], [2.45, 6.08, 38.61], [-8.13, 6.71, 38.32], [-1.23, 8.67, 37.48], [-3.2, 3.22, 37.2], [1.17, 6.97, 36.65], [3.49, 5.34, 36.46], [-7.88, 6.54, 36.44], [-6.53, 5.53, 35.99], [-2.2, 9.35, 35.23], [-4.24, 3.96, 35.11], [0.06, 0.92, 34.67], [2.1, 6.3, 34.55], [-2.23, 2.48, 33.79], [-3.58, 3.49, 33.34], [-0.81, 8.38, 33.32], [-3.14, 10.01, 33.12], [-7.5, 6.26, 32.58], [3.07, 5.63, 32.29], [-3.9, 3.72, 31.47], [-1.9, 9.14, 31.16], [-6.25, 5.39, 30.59], [0.04, 0.93, 30.51], [2.74, 5.92, 30.48], [1.37, 6.99, 30.22], [-2.95, 3.06, 29.1], [-0.92, 8.3, 28.92], [3.39, 5.48, 28.72], [-7.28, 6.11, 28.52], [-2.91, 9.87, 27.89], [-1.59, 8.89, 27.33], [-4.39, 4.1, 27.12], [-1.78, 2.27, 27.41], [2.28, 6.12, 26.69], [0.24, 0.71, 26.05]], "relaxed_positions_A": [[-4.31, 5.62, 7.37], [-2.15, 10.49, 6.64], [-2.15, 9.14, 8.9], [-4.31, 7.61, 9.01], [-4.3, 12.16, 11.15], [-2.15, 10.63, 11.11], [-2.15, 9.13, 13.28], [-4.3, 7.61, 13.28], [-4.3, 6.09, 15.43], [-2.15, 10.65, 15.43], [-2.15, 9.13, 17.58], [-4.3, 7.61, 17.58], [-4.29, 6.06, 19.71], [-2.18, 10.66, 19.74], [-2.21, 9.19, 21.93], [-4.32, 7.59, 21.86], [-4.37, 5.62, 23.52], [-2.1, 10.35, 24.26], [-4.31, 11.7, 7.37], [2.15, 4.4, 6.64], [2.15, 3.06, 8.9], [-0.0, 1.53, 9.01], [0.0, 6.07, 11.15], [2.15, 4.55, 11.11], [-6.45, 9.13, 13.28], [0.0, 1.52, 13.28], [0.0, 0.0, 15.43], [2.15, 4.56, 15.43], [2.15, 3.04, 17.58], [0.0, 1.52, 17.58], [-0.0, 0.04, 19.78], [2.16, 4.58, 19.67], [-6.5, 9.1, 21.75], [0.04, 1.44, 22.02], [-8.31, 6.05, 24.32], [2.16, 4.62, 23.78], [-0.01, 5.62, 7.37], [-2.15, 4.4, 6.64], [-2.15, 3.06, 8.9], [-0.0, 7.61, 9.01], [-4.3, 6.07, 11.15], [-2.15, 4.55, 11.11], [-2.15, 3.04, 13.28], [0.0, 7.61, 13.28], [0.0, 6.09, 15.43], [-2.15, 4.56, 15.43], [-2.15, 3.04, 17.58], [0.0, 7.61, 17.58], [0.0, 6.08, 19.7], [-2.13, 4.53, 19.77], [-2.06, 3.02, 21.97], [-0.02, 7.74, 21.75], [-0.07, 5.74, 23.32], [-2.13, 4.49, 24.19], [-3.24, 5.54, 49.41], [-1.06, 6.28, 49.29], [-1.0, 3.95, 48.57], [-6.99, 8.2, 48.95], [-5.66, 9.54, 48.48], [-4.31, 8.58, 47.98], [-4.2, 6.22, 47.36], [-1.91, 6.89, 47.18], [2.24, 3.95, 46.9], [-0.11, 3.33, 46.65], [0.11, 5.46, 45.58], [-1.32, 6.47, 45.38], [-2.86, 5.28, 45.39], [-5.24, 6.96, 45.22], [-5.32, 9.3, 44.68], [0.97, 2.56, 44.39], [-1.69, 6.73, 43.57], [-4.02, 6.1, 43.28], [-4.09, 8.43, 42.74], [2.2, 3.98, 42.54], [0.66, 2.78, 42.52], [-0.69, 3.79, 42.07], [-0.72, 6.06, 41.31], [-2.98, 5.36, 41.19], [1.33, 2.31, 40.75], [-5.02, 9.1, 40.64], [-4.99, 6.83, 39.87], [-3.64, 5.83, 39.42], [-2.1, 7.02, 39.4], [0.22, 5.39, 39.2], [0.28, 3.05, 38.66], [-5.99, 9.77, 38.38], [-3.39, 5.64, 37.54], [-1.06, 6.28, 37.25], [-0.99, 3.94, 36.71], [1.33, 2.31, 36.52], [-5.74, 9.59, 36.49], [-4.39, 8.58, 36.04], [-4.36, 6.32, 35.28], [-2.1, 7.02, 35.16], [2.2, 3.98, 34.72], [-0.06, 3.28, 34.61], [-0.09, 5.54, 33.84], [-1.44, 6.55, 33.39], [-2.97, 5.35, 33.37], [-5.3, 6.98, 33.18], [-5.36, 9.32, 32.63], [0.91, 2.6, 32.35], [-1.72, 6.75, 31.52], [-4.05, 6.12, 31.23], [-4.15, 8.46, 30.74], [1.97, 4.13, 30.47], [0.53, 2.81, 30.51], [-0.94, 3.75, 30.32], [-0.58, 5.92, 29.44], [-2.95, 5.52, 29.01], [1.14, 2.35, 28.72], [-5.18, 9.17, 28.57], [-5.08, 6.82, 27.82], [-3.66, 5.9, 27.39], [-2.44, 7.27, 26.82], [0.15, 5.36, 27.39], [0.27, 3.11, 26.55], [2.46, 3.8, 26.72], [-1.09, 8.59, 49.41], [-3.21, 3.24, 49.29], [1.15, 7.0, 48.57], [-4.84, 11.24, 48.95], [-7.81, 6.5, 48.48], [-6.46, 5.54, 47.98], [-2.04, 9.26, 47.36], [-4.06, 3.85, 47.18], [0.09, 0.91, 46.9], [2.05, 6.37, 46.65], [-2.04, 2.42, 45.58], [-3.48, 3.42, 45.38], [-0.71, 8.32, 45.39], [-3.09, 10.0, 45.22], [-7.47, 6.25, 44.68], [3.12, 5.61, 44.39], [-3.84, 3.68, 43.57], [-1.87, 9.14, 43.28], [-6.24, 5.38, 42.74], [0.05, 0.93, 42.54], [2.82, 5.82, 42.52], [1.47, 6.83, 42.07], [-2.87, 3.01, 41.31], [-0.83, 8.4, 41.19], [3.48, 5.36, 40.75], [-7.17, 6.06, 40.64], [-2.84, 9.87, 39.87], [-1.49, 8.87, 39.42], [-4.25, 3.98, 39.4], [-1.93, 2.34, 39.2], [2.44, 6.1, 38.66], [-8.14, 6.73, 38.38], [-1.24, 8.69, 37.54], [-3.21, 3.23, 37.25], [1.16, 6.98, 36.71], [3.48, 5.35, 36.52], [-7.89, 6.55, 36.49], [-6.54, 5.54, 36.04], [-2.21, 9.36, 35.28], [-4.25, 3.97, 35.16], [0.05, 0.93, 34.72], [2.09, 6.32, 34.61], [-2.24, 2.5, 33.84], [-3.59, 3.51, 33.39], [-0.82, 8.39, 33.37], [-3.15, 10.03, 33.18], [-7.51, 6.28, 32.63], [3.06, 5.64, 32.35], [-3.91, 3.72, 31.51], [-1.91, 9.15, 31.2], [-6.25, 5.4, 30.64], [0.04, 0.93, 30.55], [2.75, 5.92, 30.52], [1.38, 7.0, 30.23], [-2.95, 3.07, 29.16], [-0.92, 8.3, 28.96], [3.4, 5.48, 28.76], [-7.27, 6.11, 28.57], [-2.9, 9.87, 27.95], [-1.58, 8.89, 27.37], [-4.4, 4.11, 27.14], [-1.78, 2.28, 27.46], [2.29, 6.13, 26.76], [0.23, 0.7, 26.06]], "largest_force_eV_per_A": 0.078}, "notes_on_the_results": {"warnings": ["In the slab of La₂TiO₅, the elements' potentials have shifted from the bulk's by amounts that differ by 0.36 eV, and their mean places its edges.", "In the joined cell, through much of the slab of La₂TiO₅, some distances between neighbours have changed by about 0.3 Å beyond any strain, so it may no longer have the structure that is named."]}, "run_times": ["structure search with the learned potential PET-MAD and D3 (182 atoms): 743 s on 16 vCPUs (AMD EPYC).", "r²SCAN+rVV10 potentials and edges of a bulk crystal in our DFT code, 2 runs (2 to 32 atoms): 4 to 9 s each on 16 vCPUs (AMD EPYC).", "HSE06 band edges of a bulk crystal in our DFT code (2 atoms): 26 s on 16 vCPUs (Intel Xeon).", "HSE06 band edges of a bulk crystal in our DFT code (32 atoms): 17 s on 60 vCPUs (AMD EPYC).", "r²SCAN+rVV10 relaxation of a slab in our DFT code, 9 runs (54 to 182 atoms): 51 to 3,756 s each on 16 vCPUs (Intel Xeon).", "r²SCAN+rVV10 single point of a slab in our DFT code, 7 runs (54 to 182 atoms): 59 to 1,029 s each on 16 vCPUs (Intel Xeon)."]}